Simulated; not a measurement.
{"series": "Wet etching by HF₂⁻, with 3 further water molecules: Si(SiH₃)–H, with H or OH on the centre", "what_changes": "the number of OH groups on the centre", "about": "These values are gathered from the members' own records, and the series may have further members that aren't given here. A pair of members is compared in the methods that have both. The methods disagree on it if two put it in opposite orders, each by more than any stated margin, and it's otherwise too close to tell if one is within that margin. Signs are counted likewise. A percentage is null where the mean size is within the margin. Agreement between methods doesn't show that they're right.", "quantities": [{"quantity": "the free-energy barrier at 25 °C, in kJ/mol, as the largest rise from the separate reactants, their complex or an intermediate", "methods_and_checks": ["Each cluster is a free molecule, whose name gives the bond that breaks after a dash, or as atoms 1 and 2 of its SMILES, and one step's rate isn't a film's etch rate. The functionals' values are def2-TZVPD single points by PySCF 2.15.1, in SMD water unless another continuum is named, on B3LYP-D4's structures, which a learned potential proposed, and with B3LYP-D4's vibrations. Any CCSD(T) is Psi4 1.11's DLPNO, with MP2's correction to the basis limit and ωB97M-V's solvation. The separate reactants are the cluster alone, and the etchant with its waters, each at 1 mol/L but for water, which is pure. Every method's barrier is along the path whose top is the lowest found by ωB97M-V, though it may start from a minimum beside that path, and every method's highest free energy is on that same path, which needn't be the lowest by the other methods. These calculations missed their check against measurements. ωB97M-V's barriers are 13 kJ/mol (17%) off on average for molecules in water, and order 49 of 53 clearly different pairs rightly, but its differences are about as far off as the measured ones are large. Against films' etch rates it's 27 kJ/mol (30%) off for Si, Ge and their compounds, and 44 (54%) too low for metals' oxides. It orders only 24 of 35 clear pairs of films rightly, and wrongly makes nitride faster than silica in dilute HF, and Ge slower than Si in H₂O₂."], "members": [{"member": "SiH₂(SiH₃)–H", "note": "Associative.", "ωB97M-V": 82.1, "PBE0-D3(BJ)": 78.4, "r²SCAN-D4": 68.7, "LC-ωPBE-D3(BJ)": 87.6, "CCSD(T)": 94.0, "ωB97M-V in C-PCM": 80.2}, {"member": "SiH(SiH₃)(OH)–H", "note": "Associative.", "ωB97M-V": 64.1, "PBE0-D3(BJ)": 64.5, "r²SCAN-D4": 54.5, "LC-ωPBE-D3(BJ)": 70.8, "CCSD(T)": 73.8}, {"member": "Si(SiH₃)(OH)₂–H", "note": "Associative.", "ωB97M-V": 58.9, "PBE0-D3(BJ)": 56.5, "r²SCAN-D4": 48.5, "LC-ωPBE-D3(BJ)": 65.5, "CCSD(T)": 68.0, "ωB97M-V in C-PCM": 54.0}]}, {"quantity": "the path's highest free energy above the separate reactants at 25 °C, in kJ/mol", "methods_and_checks": ["Each cluster is a free molecule, whose name gives the bond that breaks after a dash, or as atoms 1 and 2 of its SMILES, and one step's rate isn't a film's etch rate. The functionals' values are def2-TZVPD single points by PySCF 2.15.1, in SMD water unless another continuum is named, on B3LYP-D4's structures, which a learned potential proposed, and with B3LYP-D4's vibrations. Any CCSD(T) is Psi4 1.11's DLPNO, with MP2's correction to the basis limit and ωB97M-V's solvation. The separate reactants are the cluster alone, and the etchant with its waters, each at 1 mol/L but for water, which is pure. Every method's barrier is along the path whose top is the lowest found by ωB97M-V, though it may start from a minimum beside that path, and every method's highest free energy is on that same path, which needn't be the lowest by the other methods. These calculations missed their check against measurements. ωB97M-V's barriers are 13 kJ/mol (17%) off on average for molecules in water, and order 49 of 53 clearly different pairs rightly, but its differences are about as far off as the measured ones are large. Against films' etch rates it's 27 kJ/mol (30%) off for Si, Ge and their compounds, and 44 (54%) too low for metals' oxides. It orders only 24 of 35 clear pairs of films rightly, and wrongly makes nitride faster than silica in dilute HF, and Ge slower than Si in H₂O₂."], "members": [{"member": "SiH₂(SiH₃)–H", "ωB97M-V": 82.1, "PBE0-D3(BJ)": 78.4, "r²SCAN-D4": 68.7, "LC-ωPBE-D3(BJ)": 87.6, "CCSD(T)": 94.0, "ωB97M-V in C-PCM": 80.2}, {"member": "SiH(SiH₃)(OH)–H", "ωB97M-V": 64.1, "PBE0-D3(BJ)": 64.5, "r²SCAN-D4": 54.5, "LC-ωPBE-D3(BJ)": 70.8, "CCSD(T)": 73.8}, {"member": "Si(SiH₃)(OH)₂–H", "ωB97M-V": 58.9, "PBE0-D3(BJ)": 56.5, "r²SCAN-D4": 48.5, "LC-ωPBE-D3(BJ)": 65.5, "CCSD(T)": 68.0, "ωB97M-V in C-PCM": 54.0}]}]}